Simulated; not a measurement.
{"formula": "GdCmV2O8", "space_group": "I-4m2", "property": "effective masses", "method": {"name": "r²SCAN without spin–orbit coupling or phonons, as the bare bands' conductivity masses, averaged over each edge's carriers at 300 K", "program": "The DFT code and BoltzTraP2 26.3.1"}, "notes": ["A carrier's mass is the harmonic mean over directions.", "The distance to the next band is the least at one k-point, among the states within 0.1 eV of the edge.", "A density-of-states mass is that of one band with both spins which would hold as many carriers.", "The moments are held in their order, which a real crystal may have lost at 300 K. Another order, even of nearly the same energy, can halve or double a heavy mass.", "In reality an actinide's 5f bands are much changed by spin–orbit coupling and by correlation, which are left out, so the figures for any edge that is made of them are only a rough guide.", "The remaining notes are on the crystal's structure and ground state.", "Nearly all the compounds of Cm from which the hull is built are copies of like elements' compounds, so a missing competing phase is likelier than usual.", "The gap in r²SCAN is typically 20 to 30% too narrow, by our tests.", "With spin–orbit coupling a gap in r²SCAN is usually too narrow, so it needn't be nearer the real one than the gap without.", "r²SCAN can choose the wrong magnetic order, or give one to a crystal that really has none."], "caution": "Some of these results are doubtful; see the notes after them.", "values": {"electron_mass_mₑ": 1.2, "electron_masses_by_direction_mₑ": {"in the ab plane": 1.4, "along c": 1.1}, "electron_density_of_states_mass_mₑ": 0.88, "effective_density_of_conduction_states_at_300_K_per_cm3": 2.1e+19, "conduction_bottom_at": "Γ", "distance_to_the_next_conduction_band_of_its_spin_eV": 0.58, "distance_to_the_conduction_bottom_of_the_other_spin_eV": 0.04, "hole_mass_mₑ": 12, "hole_masses_by_direction_mₑ": {"in the ab plane": 27, "along c": 5.6}, "hole_density_of_states_mass_mₑ": 11, "effective_density_of_valence_states_at_300_K_per_cm3": 9.7e+20, "valence_top_at": "Γ", "distance_to_the_next_valence_band_of_its_spin_eV": 0.0, "distance_to_the_valence_top_of_the_other_spin_eV": 0.81}, "structure": {"cell": {"a": 7.259, "c": 6.375}, "sites": [["Gd", "2a", 0, 0, 0], ["Cm", "2c", 0, 0.5, 0.25], ["V", "2b", 0, 0, 0.5], ["V", "2d", 0, 0.5, 0.75], ["O", "8i", 0.1804, 0, 0.6722], ["O", "8i", 0.3169, 0, 0.0811]], "relaxed_in": "r²SCAN", "starting_structure": "a guess, made by putting other elements into another crystal's structure, with its cell estimated from like compounds, by learned potentials and a fit to DFT's volumes"}, "ground_state": {"method": "r²SCAN", "program": "dft", "energy_above_hull_meV_per_atom": 1, "magnetic_order": "ferrimagnetic"}, "notes_on_the_results": {"notes": ["Two bands of one spin meet at the valence top, to within 5 meV."], "on_the_method": {"known_error": "We have no test on magnets or on bands as narrow as its holes', whose masses depend strongly on the functional, and whose real carriers often hop as small polarons."}}, "run_times": {"this_property": ["r²SCAN single point with band energies, 5 runs (12 atoms, 6×6×6 k-mesh, spin-polarised): from 10 s (bands at 40 k-points) to 61 s (bands at 320 k-points) on 16 vCPUs, summing to 2.5 min.", "BoltzTraP2, band interpolation and Boltzmann transport (12 atoms, 9 bands, 166 irreducible k-points): 7 s on 4 vCPUs (AMD EPYC).", "Together these used 40 vCPU-minutes."]}}